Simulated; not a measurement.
{"material": "Pnma TiSi(110) on I4/mmm Dy₂O₂Te(102)", "family": "metals on semiconductors and insulators", "design": {"substrate": "Dy2O2Te", "film": "TiSi", "fit": 1}, "method": "One abrupt interface between two stoichiometric slabs in vacuum, at 0 K, with the film strained to the substrate. Indices are on the axes of each space group's standard setting. Each crystal was relaxed beforehand in r²SCAN+rVV10 in VASP. The learned potential PET-MAD ranked its faces and endings, and with D3 chose the arrangement, and but for magnetic metals and some other magnets set the film's thinning and inner displacements and each slab's far face, which DFT holds as they are. r²SCAN+rVV10 in our DFT code (PAW, 480 eV, dipole correction) relaxed up to 6 Å on each side of the interface, and the same atoms of each slab alone, for up to three pairs of endings. The values are those of the pair with the highest work of separation less the cost of its two cuts, which is the potential's less what the bare slabs gain in DFT. Band edges are those of the unstrained bulk crystals in HSE06, plus any spin–orbit shift from r²SCAN in VASP, lined up by the atoms' potentials in each slab's middle, and followed to the interface along any field there.", "check_against_measurements": {"summary": "The barriers were compared with published measurements on 249 pairs, whatever face was measured and with a pair's two barriers related by its measured gap, and were 0.45 eV off for electrons and 0.53 for holes (root mean square), with the largest misses on wide gaps. Their differences between two substrates under one metal beat predicting none, though for electrons only narrowly without the gaps of over 5 eV, but those between two metals on one substrate didn't: they were 0.44 eV off against 0.38, though 70% of those measured at 0.2 eV or more had the right sign. The works were compared with those of 62 pairs, mostly from liquid drops on ceramics or glass and then raised by 28% (the median by which the solid metals' calculated surface energies exceed their liquids' measured surface tensions), and were 0.76 J/m² too high on average, most of all on nitrides, SiC and diamond, and their differences were worse than predicting none (1.04 against 0.54 J/m²). The dipole is unchecked. Where two metals' barriers were calculated to differ by 0.65 eV or more, the measured difference was typically a third of that, so a ranking of metals is the calculation's, and may not hold in real contacts. The 25 electron barriers that were calculated at 0.6 eV or less, with 1.5 eV or more for holes, were 0.5 eV too low on average. About a fifth of the library was added after this comparison: most of its magnets, ordered alloys and semimetals, every crystal of over 24 atoms, and those with Pr, Nd or a noble gas. Eleven electron barriers with those metals, seven of them Cr's, were then 0.77 eV off, or 0.43 without Cr on BN, which was 2.2 eV too low. Three more were stopped unfinished.", "properties": {"electron barrier": {"bar": "missed, with an error in a change of substrate of 0.63 eV, against a bar of 0.40 and 1.31 for predicting no change", "least_change_taken_as_resolved": "0.65 eV"}, "hole barrier": {"bar": "missed, with an error in a change of substrate of 0.80 eV, against a bar of 0.40 and 1.71 for predicting no change", "least_change_taken_as_resolved": "0.8 eV"}}, "failed": {"a barrier's change between two metals on one substrate": "an error of 0.44 eV, against a bar of 0.40 and 0.38 for predicting no change", "work of separation": "an error in a change of 1.04 J/m², against a bar of 0.45 and 0.54 for predicting no change"}}, "known_limit": "Against measurements of liquid metals on crystals with a gap, this method's works of separation did worse than predicting no change. They are those of ideal, clean faces, and can be many times the measured ones, above all on diamond, SiC and nitrides. Where our DFT code holds a lanthanide's 4f shell in the core, it uses pslibrary's PAW files with an added f projector. That projector was set by agreement with VASP, so a repeat in VASP isn't wholly independent.", "warnings": ["The 4f electrons of Dy are held in the core, as for a trivalent atom, by pslibrary's PAW files with an added f projector that was set by agreement with VASP.", "Nothing tests how far the two crystals would react in time, or whether this interface could be grown. Other faces, endings or oxygen contents can give very different values."], "substrate": {"formula": "Dy2O2Te", "space_group": "I4/mmm", "lattice_lengths_A": [3.899, 3.899, 12.369], "face": "(102)", "cells_in_the_ending": 1, "outer_planes_before_relaxing": "Dy, O₂Te at 0.6 Å, Dy at 1.2 Å, Dy at 1.6 Å", "on_the_relaxed_bare_face": "each element's outermost atom lies at a depth of 0.0 Å for Dy, 0.3 Å for O and 0.3 Å for Te", "hse06_gap_eV": 1.67, "r2scan_rvv10_gap_without_spin_orbit_coupling_eV": 1.45, "spin_orbit_coupling_included": true, "bare_ionisation_energy_eV": 3.92, "bare_electron_affinity_eV": 2.26}, "film": {"formula": "TiSi", "space_group": "Pnma", "lattice_lengths_A": [6.5, 3.627, 4.988], "face": "(110)", "cells_in_the_ending": 1, "outer_planes_before_relaxing": "Ti, Si₂ at 0.6 Å, Ti at 1.1 Å, Ti at 1.6 Å", "on_the_relaxed_bare_face": "each element's outermost atom lies at a depth of 0.0 Å for Ti and 0.1 Å for Si", "note": "The lattice lengths are the unstrained crystal's, and the bare levels the strained film's.", "bare_work_function_eV": 4.12}, "fit": "3 cells of TiSi(110) on 2 of Dy₂O₂Te(102), with [1-10] along [010], in 114.0 Å² and 236 atoms; the film is strained by +4.8% and −2.3% in the plane and −0.1% along its normal", "values": {"electron_barrier_eV": 0.8, "hole_barrier_eV": 0.86, "work_of_separation_J_per_m2": 1.1, "shortest_distance_across_A": 1.93, "interface_dipole_eV": 1.06}, "standard_errors": {}, "definitions": {"electron_barrier_eV": "The substrate's conduction edge less the Fermi level.", "hole_barrier_eV": "The Fermi level less the substrate's valence edge.", "work_of_separation_J_per_m2": "The energy to part the interface into two relaxed slabs, with the film still strained.", "shortest_distance_across_A": "The shortest distance between an atom of the substrate and one of the film.", "interface_dipole_eV": "How far joining raises the film's levels against the substrate's, from where a common vacuum level puts them."}, "search": ["the learned potential PET-MAD, with D3's dispersion, relaxed 32 placings of 2 pairs of endings, and has a work of separation of 1.17 J/m² for this one", "Dy₂O₂Te ends, before relaxing and in one cell of its face, in Dy, O₂Te at 0.6 Å, Dy at 1.2 Å, Dy at 1.6 Å", "TiSi ends, before relaxing and in one cell of its face, in Ti, Si₂ at 0.6 Å, Ti at 1.1 Å, Ti at 1.6 Å", "the potential has no spin, and was given Y in place of Dy"], "other_endings": ["in the same DFT with TiSi ending in Si, Ti at 0.4 Å, Ti at 0.9 Å, Si₂ at 1.4 Å (the cut goes through a plane of Si₂, and leaves it partly filled, with Si), which ranks 0.08 J/m² behind: electron barrier 0.57 eV, hole barrier 1.10 eV, dipole +1.56 eV and work of separation 1.06 J/m², with a bare work function of 4.39 eV for TiSi and Ti–O nearest across (its joined cell's furthest atom, of Dy, moved 1.30 Å; less sure, for a rearranged joined cell)"], "bonding": "shortest distance across 1.93 Å (Ti–O, the film's atom first); contacts within 1.17 times their covalent radii and 0.7 Å of both atoms' shortest: Ti–O 1.8 per nm² at 1.93–1.99 Å, Ti–Te 1.8 per nm² at 2.70–3.33 Å, Si–Dy 4.4 per nm² at 2.74–3.34 Å, Si–Te 0.9 per nm² at 2.91 Å, Ti–Dy 1.8 per nm² at 3.07–3.69 Å", "structure": {"cell_A": [[7.797, 0.0, 0.0], [0.0, 14.621, 0.0], [0.0, 0.0, 50.4]], "symbols": "Dy O O Te Dy Dy O O Te Dy Dy O O Te Dy Dy O O Te Dy Dy O O Te Dy Dy O O Te Dy Dy O O Te Dy Dy O O Te Dy Dy O O Te Dy Dy O O Te Dy Dy O O Te Dy Dy O O Te Dy Dy O O Te Dy Dy O O Te Dy Dy O O Te Dy Dy O O Te Dy Dy O O Te Dy Dy O O Te Dy Dy O O Te Dy Dy O O Te Dy Dy O O Te Dy Dy O O Te Dy Dy O O Te Dy Dy O O Te Dy Dy O O Te Dy Dy O O Te Dy Dy O O Te Dy Dy O O Te Dy Ti Si Si Ti Ti Si Si Ti Ti Si Si Ti Ti Si Si Ti Ti Si Si Ti Ti Si Si Ti Ti Si Si Ti Ti Si Si Ti Ti Si Si Ti Ti Si Si Ti Ti Si Si Ti Ti Si Si Ti Ti Si Si Ti Ti Si Si Ti Ti Si Si Ti Ti Si Si Ti Ti Si Si Ti Ti Si Si Ti Ti Si Si Ti Ti Si Si Ti Ti Si Si Ti Ti Si Si Ti Ti Si Si Ti Ti Si Si Ti", "substrate_atoms": 140, "positions_from_the_learned_potential_A": [[7.8, 8.56, 7.32], [1.95, 2.4, 7.76], [1.95, 9.5, 7.56], [1.94, 6.03, 7.67], [3.9, 3.32, 8.3], [1.95, 0.51, 8.95], [7.8, 8.79, 9.4], [7.8, 1.45, 9.43], [7.79, 12.49, 9.32], [1.95, 9.76, 9.84], [7.8, 6.82, 10.48], [1.95, 0.5, 11.11], [1.95, 7.79, 11.02], [1.95, 4.12, 11.01], [3.9, 1.4, 11.69], [1.95, 13.1, 12.09], [0.0, 6.74, 12.68], [-0.0, 14.05, 12.68], [0.0, 10.39, 12.68], [1.95, 7.66, 13.26], [0.0, 4.78, 13.75], [1.95, 13.01, 14.33], [1.95, 5.7, 14.33], [1.95, 2.04, 14.33], [3.9, 13.93, 14.91], [1.95, 11.05, 15.4], [0.0, 4.66, 15.98], [-0.0, 11.97, 15.98], [0.0, 8.32, 15.98], [1.95, 5.58, 16.56], [0.0, 2.7, 17.05], [1.95, 10.93, 17.63], [1.95, 3.62, 17.63], [1.95, 14.59, 17.63], [3.9, 11.85, 18.21], [1.95, 8.97, 18.7], [0.0, 2.58, 19.28], [-0.0, 9.89, 19.28], [0.0, 6.24, 19.28], [1.95, 3.5, 19.86], [0.0, 0.62, 20.35], [1.95, 8.85, 20.93], [1.95, 1.54, 20.93], [1.95, 12.51, 20.93], [3.9, 9.77, 21.51], [1.95, 6.9, 22.0], [0.0, 0.5, 22.58], [-0.0, 7.81, 22.58], [0.0, 4.16, 22.58], [1.95, 1.42, 23.16], [0.0, 13.17, 23.65], [1.95, 6.77, 24.23], [1.95, 14.08, 24.23], [1.95, 10.43, 24.23], [3.9, 7.7, 24.81], [1.92, 4.83, 25.3], [0.02, 13.01, 25.85], [7.79, 5.77, 25.86], [0.07, 2.18, 25.86], [1.93, 13.94, 26.45], [0.0, 10.98, 26.92], [1.89, 4.85, 27.58], [1.92, 11.93, 27.47], [2.0, 8.38, 27.58], [3.85, 5.8, 28.06], [1.91, 2.99, 28.76], [7.75, 10.73, 29.39], [0.01, 4.18, 29.44], [7.49, 0.26, 28.85], [2.16, 11.65, 29.57], [3.9, 8.56, 7.32], [5.85, 2.4, 7.76], [5.85, 9.5, 7.56], [5.84, 6.03, 7.67], [0.0, 3.32, 8.3], [5.85, 0.51, 8.95], [3.9, 8.79, 9.4], [3.9, 1.45, 9.43], [3.89, 12.49, 9.32], [5.85, 9.76, 9.84], [3.9, 6.82, 10.48], [5.85, 0.5, 11.11], [5.85, 7.79, 11.02], [5.85, 4.12, 11.01], [7.8, 1.4, 11.69], [5.85, 13.1, 12.09], [3.9, 6.74, 12.68], [3.9, 14.05, 12.68], [3.9, 10.39, 12.68], [5.85, 7.66, 13.26], [3.9, 4.78, 13.75], [5.85, 13.01, 14.33], [5.85, 5.7, 14.33], [5.85, 2.04, 14.33], [7.8, 13.93, 14.91], [5.85, 11.05, 15.4], [3.9, 4.66, 15.98], [3.9, 11.97, 15.98], [3.9, 8.32, 15.98], [5.85, 5.58, 16.56], [3.9, 2.7, 17.05], [5.85, 10.93, 17.63], [5.85, 3.62, 17.63], [5.85, 14.59, 17.63], [7.8, 11.85, 18.21], [5.85, 8.97, 18.7], [3.9, 2.58, 19.28], [3.9, 9.89, 19.28], [3.9, 6.24, 19.28], [5.85, 3.5, 19.86], [3.9, 0.62, 20.35], [5.85, 8.85, 20.93], [5.85, 1.54, 20.93], [5.85, 12.51, 20.93], [7.8, 9.77, 21.51], [5.85, 6.9, 22.0], [3.9, 0.5, 22.58], [3.9, 7.81, 22.58], [3.9, 4.16, 22.58], [5.85, 1.42, 23.16], [3.9, 13.17, 23.65], [5.85, 6.77, 24.23], [5.85, 14.08, 24.23], [5.85, 10.43, 24.23], [7.79, 7.73, 24.79], [5.86, 4.83, 25.32], [3.9, 13.03, 25.91], [3.89, 5.71, 25.88], [3.95, 1.99, 26.24], [5.86, 13.97, 26.39], [3.97, 11.01, 26.89], [5.86, 4.85, 27.64], [5.93, 12.01, 27.46], [5.83, 8.36, 27.51], [7.79, 5.96, 28.04], [5.76, 3.1, 28.92], [4.07, 11.02, 29.08], [3.8, 3.87, 29.22], [3.33, 14.52, 29.79], [5.84, 12.06, 29.63], [4.11, 1.1, 43.08], [3.17, 13.3, 43.01], [6.58, 1.28, 42.77], [5.71, 13.37, 42.1], [1.02, 2.39, 41.73], [0.19, 14.51, 41.5], [3.53, 2.32, 41.03], [2.68, 14.58, 40.66], [5.77, 1.22, 40.21], [4.91, 13.51, 39.75], [0.49, 1.28, 39.52], [7.45, 13.39, 39.09], [2.7, 2.39, 38.62], [1.87, 14.48, 38.21], [5.24, 2.3, 37.94], [4.4, 14.56, 37.51], [7.49, 1.22, 37.07], [6.63, 13.5, 36.7], [2.24, 1.3, 36.38], [1.39, 13.39, 36.01], [4.44, 2.4, 35.49], [3.59, 14.49, 35.05], [7.01, 2.32, 34.86], [6.12, 14.6, 34.46], [1.45, 1.25, 33.98], [0.56, 13.52, 33.66], [3.93, 1.3, 33.13], [3.04, 13.45, 32.74], [6.24, 2.37, 32.54], [5.41, 14.48, 31.89], [1.05, 2.36, 31.69], [0.05, 0.02, 31.5], [4.11, 10.85, 43.08], [3.17, 8.42, 43.01], [6.58, 11.03, 42.77], [5.71, 8.5, 42.1], [1.02, 12.13, 41.73], [0.19, 9.64, 41.5], [3.53, 12.07, 41.03], [2.68, 9.7, 40.66], [5.77, 10.96, 40.21], [4.91, 8.63, 39.75], [0.49, 11.03, 39.52], [7.45, 8.52, 39.09], [2.7, 12.14, 38.62], [1.87, 9.61, 38.21], [5.24, 12.04, 37.94], [4.4, 9.69, 37.51], [7.49, 10.96, 37.07], [6.63, 8.62, 36.64], [2.22, 11.04, 36.36], [1.36, 8.53, 35.9], [4.43, 12.14, 35.5], [3.59, 9.62, 35.03], [6.98, 12.04, 34.92], [6.11, 9.7, 34.37], [1.37, 10.94, 33.96], [0.51, 8.6, 33.37], [3.83, 11.06, 33.07], [3.03, 8.53, 32.79], [6.13, 12.17, 32.68], [5.27, 9.66, 31.8], [0.72, 12.18, 31.83], [7.66, 9.86, 31.14], [4.11, 5.98, 43.08], [3.17, 3.55, 43.01], [6.58, 6.15, 42.77], [5.71, 3.62, 42.1], [1.02, 7.26, 41.73], [0.19, 4.76, 41.5], [3.53, 7.19, 41.03], [2.68, 4.83, 40.66], [5.77, 6.09, 40.21], [4.91, 3.76, 39.75], [0.49, 6.15, 39.52], [7.45, 3.64, 39.09], [2.7, 7.26, 38.62], [1.87, 4.74, 38.21], [5.24, 7.17, 37.94], [4.4, 4.81, 37.51], [7.49, 6.09, 37.07], [6.63, 3.76, 36.66], [2.22, 6.19, 36.34], [1.39, 3.66, 35.96], [4.45, 7.27, 35.47], [3.61, 4.77, 35.04], [6.98, 7.18, 34.79], [6.12, 4.83, 34.35], [1.43, 6.12, 33.87], [0.58, 3.75, 33.53], [3.91, 6.15, 33.03], [3.09, 3.65, 32.83], [6.17, 7.26, 32.4], [5.34, 4.7, 31.78], [0.87, 7.27, 31.42], [7.77, 4.74, 31.27]], "relaxed_positions_A": [[7.8, 8.56, 7.32], [1.95, 2.4, 7.76], [1.95, 9.5, 7.56], [1.94, 6.03, 7.67], [3.9, 3.32, 8.3], [1.95, 0.51, 8.95], [7.8, 8.79, 9.4], [7.8, 1.45, 9.43], [7.79, 12.49, 9.32], [1.95, 9.76, 9.84], [7.8, 6.82, 10.48], [1.95, 0.5, 11.11], [1.95, 7.79, 11.02], [1.95, 4.12, 11.01], [3.9, 1.4, 11.69], [1.95, 13.1, 12.09], [0.0, 6.74, 12.68], [0.0, 14.05, 12.68], [0.0, 10.39, 12.68], [1.95, 7.66, 13.26], [0.0, 4.78, 13.75], [1.95, 13.01, 14.33], [1.95, 5.7, 14.33], [1.95, 2.04, 14.33], [3.9, 13.93, 14.91], [1.95, 11.05, 15.4], [0.0, 4.66, 15.98], [0.0, 11.97, 15.98], [0.0, 8.32, 15.98], [1.95, 5.58, 16.56], [0.0, 2.7, 17.05], [1.95, 10.93, 17.63], [1.95, 3.62, 17.63], [1.95, 14.59, 17.63], [3.9, 11.85, 18.21], [1.95, 8.97, 18.7], [0.0, 2.58, 19.28], [0.0, 9.89, 19.28], [0.0, 6.24, 19.28], [1.95, 3.5, 19.86], [0.0, 0.62, 20.35], [1.95, 8.85, 20.93], [1.95, 1.54, 20.93], [1.95, 12.51, 20.93], [3.9, 9.77, 21.51], [1.95, 6.9, 22.0], [0.0, 0.5, 22.58], [0.0, 7.81, 22.58], [0.0, 4.16, 22.58], [1.95, 1.42, 23.16], [0.0, 13.17, 23.65], [1.95, 6.77, 24.23], [1.95, 14.08, 24.23], [1.95, 10.43, 24.23], [3.9, 7.69, 24.82], [1.93, 4.83, 25.32], [0.01, 13.01, 25.85], [7.79, 5.77, 25.86], [0.09, 2.19, 25.79], [1.93, 13.94, 26.45], [-0.01, 10.98, 26.95], [1.89, 4.86, 27.58], [1.91, 11.94, 27.46], [2.0, 8.38, 27.5], [3.87, 5.79, 28.06], [1.92, 3.0, 28.77], [7.76, 10.75, 29.36], [0.03, 4.21, 29.44], [7.52, 0.29, 28.84], [2.12, 11.69, 29.56], [3.9, 8.56, 7.32], [5.85, 2.4, 7.76], [5.85, 9.5, 7.56], [5.84, 6.03, 7.67], [0.0, 3.32, 8.3], [5.85, 0.51, 8.95], [3.9, 8.79, 9.4], [3.9, 1.45, 9.43], [3.89, 12.49, 9.32], [5.85, 9.76, 9.84], [3.9, 6.82, 10.48], [5.85, 0.5, 11.11], [5.85, 7.79, 11.02], [5.85, 4.12, 11.01], [7.8, 1.4, 11.69], [5.85, 13.1, 12.09], [3.9, 6.74, 12.68], [3.9, 14.05, 12.68], [3.9, 10.39, 12.68], [5.85, 7.66, 13.26], [3.9, 4.78, 13.75], [5.85, 13.01, 14.33], [5.85, 5.7, 14.33], [5.85, 2.04, 14.33], [7.8, 13.93, 14.91], [5.85, 11.05, 15.4], [3.9, 4.66, 15.98], [3.9, 11.97, 15.98], [3.9, 8.32, 15.98], [5.85, 5.58, 16.56], [3.9, 2.7, 17.05], [5.85, 10.93, 17.63], [5.85, 3.62, 17.63], [5.85, 14.59, 17.63], [7.8, 11.85, 18.21], [5.85, 8.97, 18.7], [3.9, 2.58, 19.28], [3.9, 9.89, 19.28], [3.9, 6.24, 19.28], [5.85, 3.5, 19.86], [3.9, 0.62, 20.35], [5.85, 8.85, 20.93], [5.85, 1.54, 20.93], [5.85, 12.51, 20.93], [7.8, 9.77, 21.51], [5.85, 6.9, 22.0], [3.9, 0.5, 22.58], [3.9, 7.81, 22.58], [3.9, 4.16, 22.58], [5.85, 1.42, 23.16], [3.9, 13.17, 23.65], [5.85, 6.77, 24.23], [5.85, 14.08, 24.23], [5.85, 10.43, 24.23], [7.79, 7.72, 24.8], [5.86, 4.83, 25.35], [3.9, 13.03, 25.9], [3.9, 5.7, 25.88], [3.96, 2.02, 26.2], [5.86, 13.97, 26.41], [3.97, 11.02, 26.92], [5.87, 4.85, 27.64], [5.92, 12.02, 27.48], [5.83, 8.36, 27.47], [7.8, 5.97, 28.04], [5.79, 3.13, 28.98], [4.04, 11.04, 29.1], [3.8, 3.88, 29.2], [3.44, 14.51, 29.67], [5.84, 12.04, 29.65], [4.09, 1.13, 43.15], [3.14, 13.33, 43.08], [6.56, 1.31, 42.84], [5.68, 13.4, 42.17], [1.0, 2.42, 41.8], [0.17, 14.54, 41.56], [3.5, 2.35, 41.1], [2.66, 14.61, 40.72], [5.75, 1.25, 40.27], [4.89, 13.54, 39.81], [0.46, 1.31, 39.59], [7.43, 13.42, 39.15], [2.68, 2.42, 38.69], [1.85, 14.51, 38.28], [5.21, 2.33, 38.01], [4.38, 14.59, 37.58], [7.47, 1.25, 37.13], [6.61, 13.53, 36.74], [2.23, 1.33, 36.44], [1.38, 13.42, 36.05], [4.45, 2.43, 35.55], [3.59, 14.52, 35.09], [7.01, 2.33, 34.91], [6.11, 14.6, 34.46], [1.46, 1.25, 34.01], [0.56, 13.53, 33.69], [3.95, 1.31, 33.16], [3.05, 13.46, 32.8], [6.26, 2.37, 32.56], [5.34, 14.5, 31.87], [1.03, 2.37, 31.72], [-0.0, 0.02, 31.52], [4.09, 10.88, 43.15], [3.14, 8.45, 43.08], [6.56, 11.06, 42.84], [5.68, 8.53, 42.17], [1.0, 12.17, 41.8], [0.17, 9.67, 41.56], [3.5, 12.1, 41.1], [2.66, 9.73, 40.72], [5.75, 10.99, 40.27], [4.89, 8.66, 39.81], [0.46, 11.06, 39.59], [7.43, 8.55, 39.15], [2.68, 12.17, 38.69], [1.85, 9.64, 38.28], [5.21, 12.08, 38.01], [4.38, 9.72, 37.58], [7.47, 11.0, 37.13], [6.61, 8.64, 36.69], [2.22, 11.07, 36.42], [1.33, 8.56, 35.94], [4.43, 12.16, 35.56], [3.58, 9.64, 35.08], [6.99, 12.05, 34.96], [6.1, 9.72, 34.39], [1.39, 10.95, 33.99], [0.51, 8.62, 33.42], [3.86, 11.06, 33.09], [3.03, 8.52, 32.84], [6.14, 12.2, 32.7], [5.28, 9.63, 31.84], [0.71, 12.19, 31.85], [7.68, 9.87, 31.14], [4.09, 6.01, 43.15], [3.14, 3.58, 43.08], [6.56, 6.18, 42.84], [5.68, 3.66, 42.17], [1.0, 7.29, 41.8], [0.17, 4.8, 41.56], [3.5, 7.23, 41.1], [2.66, 4.86, 40.72], [5.75, 6.12, 40.27], [4.89, 3.79, 39.81], [0.46, 6.18, 39.59], [7.43, 3.67, 39.15], [2.68, 7.29, 38.69], [1.85, 4.77, 38.28], [5.21, 7.2, 38.01], [4.38, 4.85, 37.58], [7.47, 6.12, 37.13], [6.61, 3.78, 36.71], [2.2, 6.21, 36.4], [1.37, 3.68, 36.0], [4.45, 7.29, 35.53], [3.6, 4.8, 35.09], [6.98, 7.2, 34.83], [6.11, 4.85, 34.38], [1.44, 6.14, 33.9], [0.58, 3.77, 33.57], [3.92, 6.16, 33.07], [3.09, 3.65, 32.9], [6.18, 7.26, 32.43], [5.34, 4.68, 31.85], [0.85, 7.3, 31.46], [7.77, 4.74, 31.29]], "largest_force_eV_per_A": 0.067}, "run_times": ["structure search with the learned potential PET-MAD and D3 (236 atoms): 324 s on 16 vCPUs (Intel Xeon).", "r²SCAN+rVV10 potentials and edges of a bulk crystal in our DFT code (5 atoms): 16 s on 16 vCPUs (AMD EPYC).", "HSE06 band edges of a bulk crystal in our DFT code (5 atoms): 61 s on 16 vCPUs (AMD EPYC).", "r²SCAN+rVV10 relaxation of a slab in our DFT code, 5 runs (96 to 236 atoms): 70 to 1,877 s each on 16 vCPUs (AMD EPYC, Intel Xeon).", "r²SCAN+rVV10 single point of a slab in our DFT code, 5 runs (96 to 236 atoms): 27 to 798 s each on 16 vCPUs (AMD EPYC, Intel Xeon)."]}